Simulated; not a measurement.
{"formula": "BaRhGa2", "space_group": "Cmcm", "property": "plasma frequency and Fermi velocity", "method": {"name": "r²SCAN", "program": "The DFT code and BoltzTraP2 26.3.1", "known_error": "In our tests on 28 metals, its plasma frequencies missed the measured ones by 13% in the median and were mostly too high, most of all in the magnets Fe and FeSn, at 1.7 and 2.6 times the measured."}, "notes": ["BoltzTraP2 interpolated the bands from 509 irreducible k-points. The sums over the Fermi surface are at 300 K, without spin–orbit coupling. The plasma frequency is Drude's, unscreened. All electrons are taken to have one mean free path λ, which isn't calculated. Correlations that make electrons heavier are left out."], "structure": {"cell": {"a": 4.201, "b": 11.886, "c": 7.405}, "sites": [["Ba", "4c", 0, 0.0457, 0.25], ["Rh", "4c", 0, 0.7868, 0.25], ["Ga", "8f", 0, 0.314, 0.0573]], "relaxed_in": "r²SCAN", "starting_structure": "a guess, made by putting other elements into another crystal's structure, and relaxing or resizing it with learned potentials"}, "values": {"plasma_frequency_eV": 3.8, "rms_fermi_velocity_1e5_m_per_s": 5.09, "resistivity_times_mean_free_path_1e-16_ohm_m2": 19.1, "lowest_plasma_frequency_eV": 2.65, "highest_plasma_frequency_eV": 4.41, "resistivity_times_mean_free_path_along_best_axis_1e-16_ohm_m2": 16.0, "resistivity_times_mean_free_path_along_worst_axis_1e-16_ohm_m2": 31.1}, "ground_state": {"method": "r²SCAN", "program": "dft", "energy_above_hull_meV_per_atom": 55, "magnetic_order": "none"}, "notes_on_the_results": {"notes": ["The plasma frequency is 4.41 eV along a, 4.12 along c and 2.65 along b, with a root mean square of 3.80. On their own k-mesh, these sums have 0.49 states per eV and atom at the Fermi level.", "The resistivity times λ is 16.0 × 10⁻¹⁶ Ω m² along c, 16.1 along a and 31.1 along b, with a harmonic mean of 19.1."]}, "run_times": {"this_property": ["r²SCAN single point with band energies (8 atoms, 240 k-points, bands at 83 k-points): 23 s on 4 vCPUs (AMD EPYC).", "r²SCAN single point with band energies, 4 runs (8 atoms, 240 k-points): from 13 s (bands at 204 k-points) to 22 s (bands at 509 k-points) on 16 vCPUs, summing to 68 s.", "BoltzTraP2, band interpolation and Boltzmann transport, 3 runs (8 atoms, 6 bands): from 4 s (83 irreducible k-points) to 6 s (509 irreducible k-points) on 4 vCPUs (AMD EPYC), summing to 15 s.", "Together these used 21 vCPU-minutes."]}}